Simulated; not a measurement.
{"material": "Cmcm YGe(010) on Pnma Sb₂Se₃(101)", "family": "metals on semiconductors and insulators", "design": {"substrate": "Sb2Se3", "film": "YGe", "fit": 1}, "method": "One abrupt interface between two stoichiometric slabs in vacuum, at 0 K, with the film strained to the substrate. Indices are on the axes of each space group's standard setting. Each crystal was relaxed beforehand in r²SCAN+rVV10 in VASP. The learned potential PET-MAD ranked its faces and endings, and with D3 chose the arrangement, and but for magnetic metals and some other magnets set the film's thinning and inner displacements and each slab's far face, which DFT holds as they are. r²SCAN+rVV10 in our DFT code (PAW, 480 eV, dipole correction) relaxed up to 6 Å on each side of the interface, and the same atoms of each slab alone, for up to three pairs of endings. The values are those of the pair with the highest work of separation less the cost of its two cuts, which is the potential's less what the bare slabs gain in DFT. Band edges are those of the unstrained bulk crystals in HSE06, plus any spin–orbit shift from r²SCAN in VASP, lined up by the atoms' potentials in each slab's middle, and followed to the interface along any field there.", "check_against_measurements": {"summary": "The barriers were compared with published measurements on 249 pairs, whatever face was measured and with a pair's two barriers related by its measured gap, and were 0.45 eV off for electrons and 0.53 for holes (root mean square), with the largest misses on wide gaps. Their differences between two substrates under one metal beat predicting none, though for electrons only narrowly without the gaps of over 5 eV, but those between two metals on one substrate didn't: they were 0.44 eV off against 0.38, though 70% of those measured at 0.2 eV or more had the right sign. The works were compared with those of 62 pairs, mostly from liquid drops on ceramics or glass and then raised by 28% (the median by which the solid metals' calculated surface energies exceed their liquids' measured surface tensions), and were 0.76 J/m² too high on average, most of all on nitrides, SiC and diamond, and their differences were worse than predicting none (1.04 against 0.54 J/m²). The dipole is unchecked. Where two metals' barriers were calculated to differ by 0.65 eV or more, the measured difference was typically a third of that, so a ranking of metals is the calculation's, and may not hold in real contacts. The 25 electron barriers that were calculated at 0.6 eV or less, with 1.5 eV or more for holes, were 0.5 eV too low on average. About a fifth of the library was added after this comparison: most of its magnets, ordered alloys and semimetals, every crystal of over 24 atoms, and those with Pr, Nd or a noble gas. Eleven electron barriers with those metals, seven of them Cr's, were then 0.77 eV off, or 0.43 without Cr on BN, which was 2.2 eV too low. Three more were stopped unfinished.", "properties": {"electron barrier": {"bar": "missed, with an error in a change of substrate of 0.63 eV, against a bar of 0.40 and 1.31 for predicting no change", "least_change_taken_as_resolved": "0.65 eV"}, "hole barrier": {"bar": "missed, with an error in a change of substrate of 0.80 eV, against a bar of 0.40 and 1.71 for predicting no change", "least_change_taken_as_resolved": "0.8 eV"}}, "failed": {"a barrier's change between two metals on one substrate": "an error of 0.44 eV, against a bar of 0.40 and 0.38 for predicting no change", "work of separation": "an error in a change of 1.04 J/m², against a bar of 0.45 and 0.54 for predicting no change"}}, "known_limit": "Against measurements of liquid metals on crystals with a gap, this method's works of separation did worse than predicting no change. They are those of ideal, clean faces, and can be many times the measured ones, above all on diamond, SiC and nitrides.", "warnings": ["Nothing tests how far the two crystals would react in time, or whether this interface could be grown. Other faces, endings or oxygen contents can give very different values."], "caution": "Some of these results are doubtful; see the notes after them.", "substrate": {"formula": "Sb2Se3", "space_group": "Pnma", "lattice_lengths_A": [11.993, 3.991, 11.636], "face": "(101)", "cells_in_the_ending": 1, "outer_planes_before_relaxing": "Se, Se at 1.4 Å, Sb at 1.8 Å, SbSe at 2.2 Å", "on_the_relaxed_bare_face": "each element's outermost atom lies at a depth of 0.0 Å for Se and 1.7 Å for Sb", "hse06_gap_eV": 1.34, "r2scan_rvv10_gap_without_spin_orbit_coupling_eV": 1.12, "spin_orbit_coupling_included": true, "bare_ionisation_energy_eV": 5.89, "bare_electron_affinity_eV": 4.55}, "film": {"formula": "YGe", "space_group": "Cmcm", "lattice_lengths_A": [4.276, 10.685, 3.942], "face": "(010)", "cells_in_the_ending": 1, "outer_planes_before_relaxing": "Y, Ge at 0.6 Å, Ge at 2.4 Å, Y at 3.0 Å", "on_the_relaxed_bare_face": "each element's outermost atom lies at a depth of 0.0 Å for Y and 0.4 Å for Ge", "note": "The lattice lengths are the unstrained crystal's, and the bare levels the strained film's.", "bare_work_function_eV": 2.55}, "fit": "4 cells of YGe(010) on 1 of Sb₂Se₃(101), with [001] along [010], in 66.7 Å² and 108 atoms; the film is strained by +1.2% and −2.3% in the plane and +0.4% along its normal", "values": {"electron_barrier_eV": 0.75, "hole_barrier_eV": 0.59, "work_of_separation_J_per_m2": 1.38, "shortest_distance_across_A": 2.77, "interface_dipole_eV": -2.76}, "standard_errors": {}, "definitions": {"electron_barrier_eV": "The substrate's conduction edge less the Fermi level.", "hole_barrier_eV": "The Fermi level less the substrate's valence edge.", "work_of_separation_J_per_m2": "The energy to part the interface into two relaxed slabs, with the film still strained.", "shortest_distance_across_A": "The shortest distance between an atom of the substrate and one of the film.", "interface_dipole_eV": "How far joining raises the film's levels against the substrate's, from where a common vacuum level puts them."}, "search": ["the learned potential PET-MAD, with D3's dispersion, relaxed 32 placings of 2 pairs of endings, and has a work of separation of 1.47 J/m² for this one", "Sb₂Se₃ ends, before relaxing and in one cell of its face, in Se, Se at 1.4 Å, Sb at 1.8 Å, SbSe at 2.2 Å", "YGe ends, before relaxing and in one cell of its face, in Y, Ge at 0.6 Å, Ge at 2.4 Å, Y at 3.0 Å"], "other_endings": ["in the same DFT with YGe ending in Ge, Y at 0.6 Å, Y at 3.0 Å, which ranks 0.68 J/m² behind: electron barrier 0.03 eV, hole barrier 1.31 eV, dipole −0.19 eV and work of separation 0.75 J/m², with a bare work function of 4.39 eV for YGe and Ge–Se nearest across (its joined cell's furthest atom, of Se, moved 1.74 Å; less sure, for charge in r²SCAN's own bands and a rearranged joined cell)"], "bonding": "shortest distance across 2.77 Å (Y–Se, the film's atom first); contacts within 1.17 times their covalent radii and 0.7 Å of both atoms' shortest: Y–Se 9.0 per nm² at 2.77–3.04 Å, Y–Sb 6.0 per nm² at 3.17–3.42 Å", "structure": {"cell_A": [[3.991, 0.0, 0.0], [0.0, 16.71, 0.0], [0.0, 0.0, 53.76]], "symbols": "Se Se Sb Se Sb Sb Se Sb Se Se Se Se Sb Se Sb Sb Se Sb Se Se Se Se Sb Se Sb Sb Se Sb Se Se Se Se Sb Se Sb Sb Se Sb Se Se Se Se Sb Se Sb Sb Se Sb Se Se Se Se Sb Se Sb Sb Se Sb Se Se Y Ge Ge Y Y Ge Ge Y Y Ge Ge Y Y Ge Ge Y Y Ge Ge Y Y Ge Ge Y Y Ge Ge Y Y Ge Ge Y Y Ge Ge Y Y Ge Ge Y Y Ge Ge Y Y Ge Ge Y", "substrate_atoms": 60, "positions_from_the_learned_potential_A": [[3.0, 14.91, 6.53], [1.0, 11.79, 7.78], [1.0, 14.41, 8.18], [0.99, 8.28, 8.22], [2.98, 6.59, 8.68], [2.99, 11.04, 9.61], [1.0, 4.12, 9.65], [2.99, 2.0, 10.26], [3.0, 13.41, 10.62], [1.0, 0.18, 10.99], [2.99, 6.96, 11.28], [1.0, 10.4, 11.8], [0.99, 5.1, 12.03], [2.99, 2.97, 12.66], [1.0, 12.84, 12.67], [1.0, 0.63, 13.64], [2.99, 15.55, 13.8], [2.99, 9.5, 14.14], [2.99, 12.14, 14.51], [2.99, 6.31, 14.71], [1.0, 9.39, 15.93], [1.0, 3.56, 16.12], [1.0, 6.2, 16.5], [1.0, 0.15, 16.84], [2.99, 15.07, 17.0], [2.99, 2.85, 17.97], [1.0, 12.73, 17.98], [2.99, 10.6, 18.6], [2.99, 5.29, 18.87], [1.0, 8.78, 19.35], [2.99, 15.53, 19.64], [1.0, 2.3, 20.12], [1.0, 13.71, 20.39], [2.99, 11.58, 21.01], [1.0, 4.74, 21.02], [1.0, 9.23, 21.99], [2.99, 7.45, 22.15], [2.99, 1.4, 22.49], [2.99, 4.04, 22.87], [2.99, 14.92, 23.06], [1.0, 1.29, 24.28], [1.0, 12.16, 24.48], [1.0, 14.81, 24.85], [1.0, 8.76, 25.19], [2.99, 6.97, 25.35], [2.99, 11.46, 26.32], [1.01, 4.7, 26.13], [2.99, 2.29, 26.98], [3.0, 13.93, 27.25], [1.0, 0.66, 27.78], [3.0, 7.58, 27.95], [1.0, 10.97, 28.59], [1.01, 5.75, 28.48], [3.0, 3.64, 29.39], [1.0, 13.41, 29.36], [1.0, 2.09, 30.71], [3.0, 0.34, 31.44], [3.01, 9.16, 30.98], [2.99, 13.04, 31.4], [1.01, 7.23, 31.28], [1.0, 11.03, 47.23], [2.99, 8.94, 46.78], [1.0, 8.94, 44.92], [3.0, 11.02, 44.34], [1.01, 8.93, 41.95], [3.0, 6.85, 41.37], [1.01, 11.02, 39.56], [3.0, 8.93, 38.98], [1.01, 6.84, 36.56], [3.0, 8.95, 36.03], [1.01, 8.99, 34.32], [3.0, 11.04, 33.5], [1.0, 6.85, 47.23], [2.99, 4.76, 46.78], [1.0, 4.76, 44.92], [3.0, 6.85, 44.34], [1.01, 4.76, 41.95], [3.0, 2.67, 41.37], [1.01, 6.85, 39.56], [3.0, 4.76, 38.98], [1.01, 2.68, 36.56], [3.0, 4.76, 35.95], [1.0, 4.74, 34.21], [3.0, 6.92, 33.45], [1.0, 2.67, 47.23], [2.99, 0.58, 46.78], [1.0, 0.58, 44.92], [3.0, 2.67, 44.34], [1.01, 0.58, 41.95], [3.0, 15.2, 41.37], [1.01, 2.67, 39.56], [3.0, 0.58, 38.98], [1.01, 15.19, 36.61], [3.0, 0.58, 36.0], [1.01, 0.53, 34.34], [3.0, 2.58, 33.43], [1.0, 15.21, 47.23], [2.99, 13.12, 46.78], [1.0, 13.11, 44.92], [3.0, 15.2, 44.34], [1.01, 13.11, 41.95], [3.0, 11.02, 41.37], [1.01, 15.2, 39.56], [3.0, 13.11, 38.98], [1.01, 11.03, 36.62], [3.0, 13.11, 36.02], [1.01, 13.09, 34.34], [3.0, 15.12, 33.44]], "relaxed_positions_A": [[3.0, 14.91, 6.53], [1.0, 11.79, 7.78], [1.0, 14.41, 8.18], [0.99, 8.28, 8.22], [2.98, 6.59, 8.68], [2.99, 11.04, 9.61], [1.0, 4.12, 9.65], [2.99, 2.0, 10.26], [3.0, 13.41, 10.62], [1.0, 0.18, 10.99], [2.99, 6.96, 11.28], [1.0, 10.4, 11.8], [0.99, 5.1, 12.03], [2.99, 2.97, 12.66], [1.0, 12.84, 12.67], [1.0, 0.63, 13.64], [2.99, 15.55, 13.8], [2.99, 9.5, 14.14], [2.99, 12.14, 14.51], [2.99, 6.31, 14.71], [1.0, 9.39, 15.93], [1.0, 3.56, 16.12], [1.0, 6.2, 16.5], [1.0, 0.15, 16.84], [2.99, 15.07, 17.0], [2.99, 2.85, 17.97], [1.0, 12.73, 17.98], [2.99, 10.6, 18.6], [2.99, 5.29, 18.87], [1.0, 8.78, 19.35], [2.99, 15.53, 19.64], [1.0, 2.3, 20.12], [1.0, 13.71, 20.39], [2.99, 11.58, 21.01], [1.0, 4.74, 21.02], [1.0, 9.23, 21.99], [2.99, 7.45, 22.15], [2.99, 1.4, 22.49], [2.99, 4.04, 22.87], [2.99, 14.92, 23.06], [1.0, 1.29, 24.28], [1.0, 12.16, 24.48], [1.0, 14.81, 24.85], [1.0, 8.76, 25.19], [2.99, 6.97, 25.35], [2.99, 11.46, 26.32], [1.0, 4.66, 26.16], [3.0, 2.26, 27.04], [2.99, 13.94, 27.23], [1.0, 0.63, 27.83], [2.99, 7.57, 27.95], [1.0, 11.0, 28.6], [1.0, 5.73, 28.48], [3.0, 3.62, 29.5], [0.99, 13.44, 29.36], [1.0, 2.01, 30.69], [3.0, 0.25, 31.41], [3.04, 9.22, 30.92], [2.99, 13.05, 31.39], [0.99, 7.24, 31.3], [1.0, 11.03, 47.26], [2.99, 8.94, 46.8], [1.0, 8.94, 44.94], [3.0, 11.02, 44.36], [1.01, 8.93, 41.98], [3.0, 6.85, 41.39], [1.01, 11.02, 39.58], [3.0, 8.93, 39.0], [1.01, 6.84, 36.59], [3.0, 8.96, 36.04], [1.01, 9.01, 34.34], [3.0, 11.05, 33.51], [1.0, 6.85, 47.26], [2.99, 4.76, 46.8], [1.0, 4.76, 44.94], [3.0, 6.85, 44.36], [1.01, 4.76, 41.98], [3.0, 2.67, 41.39], [1.01, 6.85, 39.58], [3.0, 4.76, 39.0], [1.01, 2.68, 36.59], [3.0, 4.76, 35.94], [1.01, 4.73, 34.19], [3.0, 6.94, 33.46], [1.0, 2.67, 47.26], [2.99, 0.58, 46.8], [1.0, 0.58, 44.94], [3.0, 2.67, 44.36], [1.01, 0.58, 41.98], [3.0, 15.2, 41.39], [1.01, 2.67, 39.58], [3.0, 0.58, 39.0], [1.01, 15.19, 36.66], [3.0, 0.58, 36.01], [1.01, 0.51, 34.33], [3.0, 2.54, 33.41], [1.0, 15.2, 47.26], [2.99, 13.11, 46.8], [1.0, 13.11, 44.94], [3.0, 15.2, 44.36], [1.01, 13.11, 41.98], [3.0, 11.02, 41.39], [1.01, 15.2, 39.58], [3.0, 13.11, 39.0], [1.01, 11.03, 36.67], [3.0, 13.12, 36.04], [1.01, 13.08, 34.36], [3.0, 15.1, 33.46]], "largest_force_eV_per_A": 0.027}, "notes_on_the_results": {"warnings": ["The joined cell has rearranged, moving an atom of Se in Sb₂Se₃ by 3.0 Å, and another search could end elsewhere."]}, "run_times": ["structure search with the learned potential PET-MAD and D3 (108 atoms): 191 s on 16 vCPUs (Intel Xeon).", "r²SCAN+rVV10 potentials and edges of a bulk crystal in our DFT code (20 atoms): 27 s on 16 vCPUs (AMD EPYC).", "HSE06 band edges of a bulk crystal in our DFT code (20 atoms): 43 s on 16 vCPUs (AMD EPYC).", "r²SCAN+rVV10 relaxation of a slab in our DFT code, 2 runs (48 to 108 atoms): 143 to 4,236 s each on 16 vCPUs (Intel Xeon).", "r²SCAN+rVV10 single point of a slab in our DFT code, 2 runs (48 to 108 atoms): 84 to 6,331 s each on 16 vCPUs (AMD EPYC, Intel Xeon).", "r²SCAN+rVV10 relaxation of a slab in our DFT code, 3 runs (48 to 108 atoms): 55 to 438 s each on 16 vCPUs (Intel Xeon).", "r²SCAN+rVV10 single point of a slab in our DFT code, 3 runs (48 to 108 atoms): 53 to 440 s each on 16 vCPUs (AMD EPYC, Intel Xeon)."]}